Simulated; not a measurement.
{"what": "One Ar atom of 50 eV hits bare Si(100), with buckled dimers (p(2×2)), after adding 10.2 Cl per nm², along the normal, as an ion from a plasma would", "aimed_at": "point 2 of an evenly scattered sequence", "series": "Other records change one of the energy, the projectile, the angle, the aim and the surface.", "method": "Born–Oppenheimer dynamics on r²SCAN forces from plane-wave PAW DFT in VASP, at a cutoff of 400 eV, with the PAW files Si_GW, H_GW, Cl_h and Ar_GW, the Γ point, Gaussian smearing of 0.08 eV and no dipole correction. Our script moved the atoms by velocity Verlet, with a varying time step. The slab was relaxed in r²SCAN, to forces of 0.03 eV/Å, and starts at rest, with no thermal or zero-point motion. The Ar arrives as a neutral atom with 50 eV far from the surface, and stands for an ion that has been neutralised on its way in. The atoms at the slab's back are on weak springs, with friction and a mass of at least 16 daltons, so that they take up the shock as a deep solid would. Atoms over 6.1 Å to the side of the first contact have a weaker friction, which takes up what would have spread sideways, unless the projectile has touched them or they're off their sites. Spin-polarised states are tried as atoms come loose. They're also tried every 70 steps while a bond is broken. If a trial's state is lower, and the atom or group that gains the moment is loose, that gets the difference back as motion, having been pulled back by too high a state. Otherwise the difference is lost. Whatever comes clear of the slab is taken out of the cell, and its energy is corrected for the rest of its way by calculating it and the slab apart. The run ends 60 fs after the last atom had 1 eV or was on its way out, or at a limit of time or steps. It goes on for up to 510 fs after the hardest collision while a halogen, or a projectile heavier than He, is driven in and most of the energy is potential, since it may then rebound. If a bond has changed, an atom other than H is over 2 Å from its place, or the slab has gained or lost an atom, it's then relaxed with its back held, which is a sudden quench. Any fall to another spin state that VASP made by itself, between trials, counts in the total's error.", "surface": "The slab was cut from the bulk crystal, with 7 atomic layers and an H-capped back. The lowest 2 layers and their H are held. The p(2×2) buckling stands in for the real face's closely related c(4×2). The modified layer is the lowest of 11,095 structures that a search on learned potentials tried, of which r²SCAN+rVV10 in our DFT code relaxed and ranked the best. It needn't be the form that a plasma leaves. For this impact it was repeated sideways, to 2 times the area and thickened by 2.7 Å of its crystal. The cell is Si₁₄₄Cl₂₄H₃₂, over 236 Å², and 15.7 Å thick. Here only 64 atoms count as its back, and the rest are free. Before the impact, as judged by distance, 24 of the cell's 24 Cl atoms are already bonded to the host (as 14 SiCl, 2 SiCl₂ and 2 SiCl₃).", "known_errors": "This is one trajectory, and no yield or mean. The first collision changes smoothly with the aim and the energy, but what leaves and what damage stays can change wholly with a shift of a few tenths of an Å, as a real surface's vibrations would bring. The surface is undamaged, where one under a plasma is soon disordered. The electrons stay in their ground state, so an ion's neutralisation energy and any heating of the electrons are left out. Along the part of its path that lies no more than 1 Å outside the slab, Lindhard and Scharff's formula puts the projectile's loss to them at 3.4 eV (7% of its energy), which is only a rough guide for so slow an atom. The usual cells' sizes and frictions were tested with the learned potential NEP89 and a ZBL repulsion, on 780 impacts of Ar at 25 to 75 eV on 13 surfaces, against cells of about 800 to 1,500 atoms, which for the amorphous ones were wider but no deeper. The projectile's fate was the same in 97%, and the energy that it kept differed by a mean 0.4% of the impact's. Where either cell lost an atom off its top, both lost as many in about 70%. The counts of broken bonds differed by 28% of their mean. This sort of impact hasn't been checked against measurements.", "depths": "Depths count down from the host's top, which is the highest atom of its own elements in the slab at rest, outside any loose molecule, and are negative above that. Bonds are judged by distance.", "first_atoms_near_the_line_of_flight_in_r²SCAN": [{"atom": "Cl", "depth_Å": 1.09, "off_the_line_by_Å": 1.95, "bonded_to": "1 Si", "its_shortest_bond_Å": 2.06, "Bader_charge_e": -0.73}, {"atom": "Si", "depth_Å": 4.34, "off_the_line_by_Å": 1.75, "bonded_to": "3 Si and 1 Cl", "its_shortest_bond_Å": 2.06, "Bader_charge_e": 0.54}, {"atom": "Si", "depth_Å": 5.61, "off_the_line_by_Å": 0.7, "bonded_to": "4 Si", "its_shortest_bond_Å": 2.33}, {"atom": "Si", "depth_Å": 6.88, "off_the_line_by_Å": 1.33, "bonded_to": "4 Si", "its_shortest_bond_Å": 2.33}], "the_hardest_collision": {"about": "The step with the greatest force on the projectile, before anything had left. Its potential energy counts from the slab at rest and the projectile far away, and is a single point in each method on r²SCAN's structures. ", "fs": 47.4, "depth_Å": 4.46, "nearest_atom": "Si", "distance_Å": 1.41, "r²SCAN_force_eV_per_Å": 59.7, "the_projectile's_kinetic_energy_eV": 10.98, "potential_energy_eV": {"r²SCAN": 23.98, "r²SCAN+rVV10": 23.78, "PBEsol": 22.72, "RPBE": 24.61}, "the_methods'_spread": "1.89 eV, which is 4% of the impact's energy"}, "starting_structure": {"about": "36 atoms at and beneath the first contact, relaxed in r²SCAN. All places are in Cartesian Å, with x and y from the aim, and z from the host's top. The line of flight crosses x = y = 0 at z = 3.02.", "cell": [[10.872, 10.872, 0.0], [-10.872, 10.872, 0.0], [0.0, 0.0, 29.7]], "r²SCAN_gap_on_these_k-points_eV": 1.4, "atoms": ["Cl 2.21 -3.36 1.03", "Cl 5.21 -2.24 0.57", "Si 3.93 -3.72 0.00", "Cl 1.02 4.81 -0.66", "Cl 1.02 -6.06 -0.66", "Cl 2.02 -0.47 -1.08", "Cl -3.07 4.76 -1.07", "Cl -0.59 1.86 -1.09", "Cl -4.83 1.07 -1.21", "Cl 6.04 1.07 -1.21", "Cl -0.90 -2.95 -1.24", "Cl 3.74 3.22 -1.95", "Si 3.32 -3.73 -2.31", "Cl -4.48 -2.57 -2.42", "Si 1.47 -5.27 -2.52", "Si 1.47 5.60 -2.52", "Si 5.07 1.89 -2.82", "Si -5.80 1.89 -2.82", "Si 2.61 -1.39 -2.83", "Si -0.75 2.65 -2.99", "Si -2.60 4.21 -3.00", "Cl -2.49 -0.40 -3.03", "Si -0.24 -3.73 -3.03", "Si 1.08 3.68 -4.05", "Si 3.74 0.40 -4.06", "Si -4.38 3.24 -4.17", "Si 0.94 -2.13 -4.27", "Si -1.78 -4.88 -4.30", "Si -1.52 0.86 -4.34", "Si 2.40 2.03 -5.31", "Si -0.27 -0.65 -5.61", "Si 2.42 -3.40 -5.65", "Si -3.07 -3.49 -5.64", "Si -3.06 1.99 -5.67", "Si 1.11 0.73 -6.88", "Si -1.68 -2.05 -6.90"]}, "run_times": ["r²SCAN relaxation in VASP (200 atoms): 1,520 s on 32 vCPUs (AMD EPYC).", "single points of a free atom or molecule in VASP, in several spin states (r²SCAN), 2 runs (1 atoms): 32 to 36 s each on 16 vCPUs (AMD EPYC, Intel Xeon).", "a leg of a r²SCAN trajectory in VASP, 12 runs (201 atoms): 2,420 to 8,087 s each on 32 vCPUs (AMD EPYC, Intel Xeon).", "single points in VASP (r²SCAN, r²SCAN+rVV10, PBEsol, RPBE), 2 runs (200 to 201 atoms): 760 to 826 s each on 32 vCPUs (AMD EPYC).", "single points of a free atom or molecule in VASP, in several spin states (r²SCAN, r²SCAN+rVV10, PBEsol, RPBE) (1 atoms): 54 s on 16 vCPUs (AMD EPYC).", "r²SCAN single point in VASP, with Bader's charges by critic2 (200 atoms): 354 s on 32 vCPUs (Intel Xeon)."]}